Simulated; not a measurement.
{"formula": "NbWMo4", "space_group": "Cmmm", "property": "Bader charges", "method": {"name": "r²SCAN, with Bader's analysis of the density", "program": "our DFT code", "known_error": "In our tests on over 100 crystals, our DFT code's and VASP's mean charges of an element differed by 0.01 e in the median, and by about 0.3 e at most, in perchlorates, where our DFT code's match a calculation with all the electrons."}, "notes": ["A Bader charge is not an oxidation state: in a salt it's usually smaller, and in an alloy it also counts how the atoms share the space.", "Our own script averages the atoms' charges, and gives any maximum of the density on a bond between two like atoms of a non-metal or metalloid to those atoms.", "Electrons between the atoms, as in an electride, count as an atom's unless the density has a maximum there.", "The values leave out spin–orbit coupling."], "caution": "The crystal's structure or ground state is in some doubt; see the notes after the results.", "structure": {"cell": {"a": 4.489, "b": 9.53, "c": 4.492}, "sites": [["Nb", "2a", 0, 0, 0], ["W", "2c", 0.5, 0, 0.5], ["Mo", "4i", 0, 0.3315, 0], ["Mo", "4j", 0, 0.1683, 0.5]], "relaxed_in": "r²SCAN", "starting_structure": "a guess, made by putting other elements into another crystal's structure, and relaxing or resizing it with learned potentials"}, "values": {"mean_charges_e": {"Nb": 0.74, "W": -0.31, "Mo": -0.11}, "mean_basin_volumes_Å3": {"Nb": 14.0, "W": 17.8, "Mo": 16.1}}, "ground_state": {"method": "r²SCAN", "program": "our DFT code", "energy_above_hull_meV_per_atom": 0, "magnetic_order": "none"}, "notes_on_the_results": {"notes": ["The remaining notes are on the crystal's structure and ground state.", "Learned potentials relaxed some other structures of this formula and put them higher, and DFT didn't calculate them, so one may still be lower."]}, "run_times": {"this_property": ["Our DFT code, r²SCAN single point with Bader charges (6 atoms, 972 k-points): 30 s on 4 vCPUs (AMD EPYC)."]}}